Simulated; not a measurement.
{"formula": "Lu3ScO6", "space_group": "R-3", "property": "effective masses", "method": {"name": "r²SCAN without spin–orbit coupling or phonons, as the bare bands' conductivity masses, averaged over each edge's carriers at 300 K", "program": "The DFT code and BoltzTraP2 26.3.1"}, "notes": ["A carrier's mass is the harmonic mean over directions.", "The distance to the next band is the least at one k-point, among the states within 0.1 eV of the edge.", "r²SCAN puts lutetium's filled 4f level too high, so it may form the valence top here or mix into it, where a real crystal's doesn't.", "The remaining notes are on the crystal's structure and ground state.", "The gap in r²SCAN is typically 20 to 30% too narrow, by our tests."], "caution": "Some of these results are doubtful; see the notes after them.", "structure": {"cell": {"a": 9.266, "c": 10.786}, "sites": [["Lu", "18f", 0.0411, 0.2666, 0.2063], ["Sc", "3a", 0, 0, 0], ["Sc", "3b", 0, 0, 0.5], ["O", "18f", 0.0258, 0.2112, 0.4024], ["O", "18f", 0.0279, 0.1865, 0.8771]], "relaxed_in": "r²SCAN", "starting_structure": "a guess, made by putting other elements into another crystal's structure, and relaxing or resizing it with learned potentials"}, "values": {"electron_mass_mₑ": 0.5, "electron_masses_by_direction_mₑ": {"in the ab plane": 0.53, "along c": 0.46}, "electron_density_of_states_mass_mₑ": 0.49, "effective_density_of_conduction_states_at_300_K_per_cm3": 8.6e+18, "conduction_bottom_at": "Γ", "distance_to_the_next_conduction_band_eV": 0.47, "hole_mass_mₑ": 6.1, "hole_masses_by_direction_mₑ": {"in the ab plane": 5.7, "along c": 7.1}, "hole_density_of_states_mass_mₑ": 9.9, "effective_density_of_valence_states_at_300_K_per_cm3": 7.9e+20, "valence_top_at": "Γ", "distance_to_the_next_valence_band_eV": 0.0}, "ground_state": {"method": "r²SCAN", "program": "dft", "energy_above_hull_meV_per_atom": 0, "magnetic_order": "none"}, "notes_on_the_results": {"notes": ["Two bands meet at the valence top."], "on_the_method": {"known_error": "We have no test on bands as narrow as its holes', whose masses depend strongly on the functional, and whose real carriers often hop as small polarons, while in our tests the electrons' masses of 12 semiconductors were 8% off HSE06's."}}, "run_times": {"this_property": ["r²SCAN single point with band energies, 5 runs (20 atoms, 54 k-points): from 10 s (bands at 35 k-points) to 47 s (bands at 255 k-points) on 16 vCPUs, summing to 2.3 min.", "r²SCAN single point with band energies (20 atoms, 54 k-points, bands at 3 k-points): 10 s on 4 vCPUs (AMD EPYC).", "BoltzTraP2, band interpolation and Boltzmann transport (20 atoms, 8 bands, 527 irreducible k-points): 18 s on 4 vCPUs (AMD EPYC).", "Together these used 38 vCPU-minutes."]}}